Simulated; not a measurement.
{"reaction": "NiCl2 + Al(C2H5)3 → Ni(C2H5)Cl + Al(C2H5)2Cl", "what": "Exchange of ligands in the gas: Cl on Ni changes places with C2H5 on the Al of Al(C2H5)3.", "about": "One reaction of two uncharged molecules in the gas. The first is a precursor for atomic layer or chemical vapour deposition, a fragment of one or the product of its earlier exchanges, and the other a co-reactant, etchant, by-product or radical that it may meet. Such reactions run where doses overlap, and are only analogues of those on a surface. The reaction was listed by rule, so the same pair may react faster in another way, and its molecules may never have been made. Each is taken as a monomer, though some, such as BH3 and many of Al's, dimerise. Formulas show which atoms are joined, and no multiple bonds.", "method": {"program": "PySCF 2.15.1, in Gaussian basis sets with density fitting. Elements beyond Kr have scalar-relativistic core potentials, and lighter ones no relativity.", "search": "The learned potential OrbMol-v2 searched each molecule's shapes, conformers and spins. It sought the path from random guesses with the bonds half made, and by drawing the free molecules together, and followed each saddle down on both sides. Isomers of one complex are taken to interconvert freely.", "structures": "The lowest few forms of each molecule and the lowest path's saddles were relaxed in ωB97X-D3(BJ), in def2-TZVP with def2-SVP on C and H. So were that path's intermediates, and the reactants' complex and the deepest one where the potential binds them by over 34 kJ/mol, in one whole spin. That functional also gave the harmonic vibrations (by finite differences), the dipoles, the Mayer bond orders and the Hirshfeld charges, whose free atoms are spherical, spin-restricted Hartree–Fock ones.", "energies": "Single points on those structures in def2-TZVPD, with no counterpoise correction. ωB97M-V is the main method, and each molecule has the spin that is lowest in it. Open shells are unrestricted, and so is a singlet saddle, pair's complex or molecule with a partly filled d shell, where ωB97X-D3(BJ) finds that lower. Those states were tested for stability only in that functional, from which the others start. The d⁰ molecules of Cr, Ru and Os were tested too, unless a doubt says otherwise, but are taken as open shells only where all four functionals prefer that by 8 kJ/mol or more, since exact exchange favours it. Other singlet molecules are restricted and untested. r²SCAN has no exact exchange, and usually puts barriers too low. Spin–orbit coupling is left out, but for the levels of free O, OH and halogen atoms, which are from separate first-order PBE0 runs in our DFT code.", "CCSD(T)": "On restricted Hartree–Fock orbitals with a frozen core, in def2-TZVPP, plus MP2's change on going to def2-QZVPP. It isn't extrapolated to a complete basis. Transition metals' outer s and p shells, and the d shells of Ga to Br and In to I, are correlated in these valence bases with no counterpoise correction, which overbinds their saddles and complexes (by up to 26 kJ/mol, or 39%, in a few tests in MP2).", "thermal_terms": "Ideal gases at 1 bar, of rigid rotors with unscaled harmonic vibrations, each in one conformer. The entropy of modes under about 100 cm⁻¹ is damped by Grimme's formula. All the methods share these terms.", "rates": "Transition-state theory from the free reactants over each saddle, with Eckart's tunnelling. That is in series with their meeting, as hard spheres 5 Å across, and with the products' parting, by detailed balance with such a meeting (or for a single product, with its falling apart at kT/h). They're forward rates, in the limit of high pressure, with any complex in a steady state. An error of 10 kJ/mol changes one eightfold at 300 °C. The shared entropies' error can be tenfold too, and isn't in the spread."}, "known_errors": ["Against measurements on small molecules, ωB97M-V missed three of our five marks. Its reaction enthalpies are off by 7 kJ/mol on average (8%) in 27 cases with no transition metal, which passed, and by 20 (24%) in 14 with one, which missed. Its 16 rates of abstraction are off threefold on average, which passed. Its 12 other rates are off twentyfold, and their changes between like cases by 106%, which missed. The worst are its only two of transition metals: Ti(NMe2)4 with NH3 is ten million times too slow, for no known reason, and Fe(CO)4 with H2, which changes spin, 20,000 times too fast. Its 20 activation energies are off by 7 kJ/mol (42%), which missed. In that order CCSD(T), which lacks that Ti case, is off by 6%, 16%, elevenfold, eightfold and 21%. Four more cases have no calculated rate. Nearly all the rates are of silanes and germanes, and none is of Mo, W, Ru, Rh or Ir, nor of an exchange between centres, a silylation, an addition to an oxo or a transfer of O.", "In 47 random cases with a rate, most of them small, a separate search from other random starts gave one over ten times higher in 1 (2%), by 300,000 times, and over ten times lower in 2.", "DFT refines only the potential's lowest saddle for a stage, unless that fails. "], "molecules": {"NiCl2": {"spin": "triplet", "reacting_bonds": ["Ni–Cl 2.07 Å, order 1.15"], "charges_e": ["Ni +0.41"], "dipole_D": 0.01, "symmetry_number": 2}, "Al(C2H5)3": {"spin": "singlet", "reacting_bonds": ["Al–C 1.96 Å, order 1.03"], "charges_e": ["Al +0.57"], "dipole_D": 0.0, "symmetry_number": 3}, "Ni(C2H5)Cl": {"spin": "singlet", "other_spins_over_it_kJ_mol": {"triplet": {"ωB97M-V": 4.6, "PW6B95-D3(BJ)": 9.3, "PBE0-D3(BJ)": -0.2, "r²SCAN-D4": 29.1}}, "reacting_bonds": ["Ni–C 1.84 Å, order 1.03"], "charges_e": ["Ni +0.14"], "dipole_D": 5.79, "symmetry_number": 1}, "Al(C2H5)2Cl": {"spin": "singlet", "reacting_bonds": ["Al–Cl 2.11 Å, order 1.14"], "charges_e": ["Al +0.56"], "dipole_D": 2.16, "symmetry_number": 2}}, "reaction_enthalpy_at_298_K_kJ_mol": {"ωB97M-V": -27.5, "PW6B95-D3(BJ)": -33.1, "PBE0-D3(BJ)": -24.9, "r²SCAN-D4": -52.5, "CCSD(T)": -88.9, "range": "64.0 kJ/mol, 141% of their mean size", "signs": "agree"}, "of_which_zero_point_kJ_mol": 2.3, "reaction_entropy_at_298_K_J_mol_K": -1.2, "ωB97M-V_reaction_free_energy_at_1_bar_kJ_mol": {"100 °C": -27.7, "200 °C": -28.6, "300 °C": -29.6, "400 °C": -30.6}, "paths": [{"whole_spin": "singlet", "tries": 116, "path": "The lowest found. A lower one may exist.", "stages": [{"no_barrier": "On the potential the free reactants can fall together into an intermediate with both the old and the new bonds with no barrier. ωB97X-D3(BJ) single points at 23 places on that approach, from +60 to -140 kJ/mol over those molecules in their lowest spins, show none over 4 kJ/mol, though one between two of them wouldn't show, and that functional and basis tend to bind more than ωB97M-V does."}, {"saddle_between": "an intermediate with both the old and the new bonds and the products' complex, by descents on the potential, whose saddle is like this one", "imaginary_mode_cm-1": "40i", "enthalpy_over_the_free_reactants_at_298_K_kJ_mol": {"ωB97M-V": -89.3, "PW6B95-D3(BJ)": -100.3, "PBE0-D3(BJ)": -93.7, "r²SCAN-D4": -130.7, "range": "41.4 kJ/mol, 40% of their mean size", "signs": "agree"}, "of_which_zero_point_kJ_mol": 9.0, "entropy_at_298_K_J_mol_K": -186.4, "parting": ["Ni–Cl 2.22 Å, order 0.58", "Al–C 2.91 Å, order 0.09"], "forming": ["Ni–C 1.90 Å, order 0.96", "Al–Cl 2.26 Å, order 0.67"], "other_bonds_between_the_two": ["Ni–Al 2.43 Å, order 0.30"], "charge_on_the_first_reactants_atoms_e": -0.21, "structure_Å": "Ni 0.00 0.00 0.00; Cl 1.31 1.78 0.12; Cl -1.78 -1.06 -0.03; Al 0.24 1.29 2.05; C -1.55 2.03 2.20; H -1.88 2.41 1.22; H -2.24 1.20 2.44; C -1.65 3.13 3.27; H -2.69 3.51 3.38; H -1.02 4.00 3.04; H -1.34 2.76 4.27; C 0.99 -1.31 0.97; H 0.53 -2.24 0.63; H 0.80 -1.24 2.05; C 2.47 -1.23 0.63; H 2.98 -2.13 1.02; H 2.64 -1.20 -0.46; H 2.96 -0.35 1.07; C 1.50 1.04 3.51; H 0.98 0.60 4.37; H 2.30 0.33 3.24; C 2.12 2.40 3.90; H 2.82 2.31 4.74; H 2.67 2.85 3.06; H 1.35 3.12 4.20"}]}, {"whole_spin": "triplet", "tries": 112, "path": "The lowest found. A lower one may exist.", "stages": [{"no_barrier": "On the potential the free reactants can fall together into an intermediate with both the old and the new bonds with no barrier. ωB97X-D3(BJ) single points at 19 places on that approach, from +7 to -190 kJ/mol over those molecules in their lowest spins, show none over 4 kJ/mol, though one between two of them wouldn't show, and that functional and basis tend to bind more than ωB97M-V does."}, {"no_barrier": "On the potential the free products can fall together into an intermediate with both the old and the new bonds with no barrier. ωB97X-D3(BJ) single points at 23 places on that approach, from +0 to -153 kJ/mol over those molecules in their lowest spins, show none over 4 kJ/mol, though one between two of them wouldn't show, and that functional and basis tend to bind more than ωB97M-V does."}], "lowest_complexes_found": [{"what": "the products' complex", "enthalpy_over_the_free_reactants_at_298_K_kJ_mol": {"ωB97M-V": -170.6, "PW6B95-D3(BJ)": -176.8, "PBE0-D3(BJ)": -176.4, "r²SCAN-D4": -174.9, "range": "6.2 kJ/mol, 4% of their mean size", "signs": "agree"}, "entropy_at_298_K_J_mol_K": -151.8, "parting": ["Ni–Cl 2.29 Å, order 0.56", "Al–C 4.27 Å, order 0.00"], "forming": ["Ni–C 1.95 Å, order 1.00", "Al–Cl 2.29 Å, order 0.61"], "other_bonds_between_the_two": ["Cl–Al 2.30 Å, order 0.60"], "charge_on_the_first_reactants_atoms_e": 0.06, "spin_on_them": 1.72}, {"what": "an intermediate with both the old and the new bonds", "enthalpy_over_the_free_reactants_at_298_K_kJ_mol": {"ωB97M-V": -156.4, "PW6B95-D3(BJ)": -163.6, "PBE0-D3(BJ)": -161.7, "r²SCAN-D4": -172.7, "range": "16.3 kJ/mol, 10% of their mean size", "signs": "agree"}, "entropy_at_298_K_J_mol_K": -173.6, "parting": ["Ni–Cl 2.42 Å, order 0.43", "Al–C 2.07 Å, order 0.65"], "forming": ["Ni–C 2.19 Å, order 0.47", "Al–Cl 2.24 Å, order 0.78"], "other_bonds_between_the_two": ["Ni–Al 2.29 Å, order 0.31", "Ni–C 2.19 Å, order 0.48"], "charge_on_the_first_reactants_atoms_e": -0.2, "spin_on_them": 1.74}, {"what": "the reactants' complex", "enthalpy_over_the_free_reactants_at_298_K_kJ_mol": {"ωB97M-V": -30.6, "PW6B95-D3(BJ)": -46.5, "PBE0-D3(BJ)": -39.4, "r²SCAN-D4": -41.7, "range": "15.9 kJ/mol, 40% of their mean size", "signs": "agree"}, "entropy_at_298_K_J_mol_K": -139.3, "parting": ["Ni–Cl 2.18 Å, order 0.59", "Al–C 1.95 Å, order 1.07"], "forming": ["Ni–C 3.38 Å, order 0.00", "Al–Cl 2.30 Å, order 0.63"], "other_bonds_between_the_two": ["Ni–Al 2.52 Å, order 0.27"], "charge_on_the_first_reactants_atoms_e": -0.28, "spin_on_them": 1.05}]}], "rates": {"whole_spin": "triplet", "no_saddle": "The methods enter only by the reaction's free energy, so their agreement says nothing of the rate's error.", "°C": [100, 200, 300, 400], "log10_rate_constant_cm3_per_molecule_and_s": {"hard spheres": [-9.5, -9.5, -9.5, -9.4]}, "ωB97M-V_log10_chance_per_collision": [0.0, 0.0, 0.0, 0.0], "ωB97M-V_limited_at_300_°C_by": "the reactants' meeting, so this is only a ceiling, and the need to line up can make the real rate far lower"}, "doubts": ["Some of these results are doubtful; see the notes after them."], "notes_on_the_results": {"doubts": ["CCSD(T) is unsure for Ni(C2H5)Cl, whose T1 diagnostic is 0.057.", "The rate is the triplet path's, which the products in their lowest spins can reach only by a change of spin. That crossing wasn't calculated, and can make it far slower, unless they can first form in that spin at little cost.", "At 100 °C and 1 bar a complex's free energy in ωB97M-V is 86 kJ/mol under both the free reactants' and the products'. So once collisions have cooled it the pair can be held there, and the products may come far more slowly than this rate, which counts only free reactants."]}, "run_times": ["search over shapes, conformers and spins, with the learned potential OrbMol-v2, 4 runs (3 to 22 atoms): 12 to 98 s each on 4 vCPUs (AMD EPYC, Intel Xeon).", "ωB97X-D3(BJ) relaxations and vibrations, and single points in four functionals, in PySCF (3 atoms): 596 s on 16 vCPUs (AMD EPYC).", "ωB97X-D3(BJ) relaxations and vibrations, and single points in four functionals, in PySCF, 3 runs (9 to 22 atoms): 462 to 1,030 s each on 8 vCPUs (AMD EPYC, Intel Xeon).", "search for a reaction's path, with the learned potential OrbMol-v2, 2 runs (25 atoms): 677 to 1,776 s each on 16 vCPUs (AMD EPYC).", "ωB97X-D3(BJ) single points along a path, in PySCF, 3 runs (25 atoms): 5,001 to 8,274 s each on 16 vCPUs (AMD EPYC, Intel Xeon).", "ωB97X-D3(BJ) saddle search and vibrations, and single points in four functionals, in PySCF (25 atoms): 2,663 s on 16 vCPUs (AMD EPYC).", "ωB97X-D3(BJ) relaxation of a complex, its vibrations, and single points in four functionals, in PySCF, 3 runs (25 atoms): 3,847 to 6,315 s each on 16 vCPUs (AMD EPYC).", "CCSD(T) in a triple-zeta basis, and MP2 in that and a quadruple-zeta one, in PySCF, 2 runs (3 to 9 atoms): 410 to 669 s each on 8 vCPUs (AMD EPYC, Intel Xeon).", "CCSD(T) in a triple-zeta basis, and MP2 in that and a quadruple-zeta one, in PySCF (22 atoms): 1,993 s on 32 vCPUs (AMD EPYC).", "CCSD(T) in a triple-zeta basis, and MP2 in that and a quadruple-zeta one, in PySCF (16 atoms): 795 s on 16 vCPUs (AMD EPYC)."]}